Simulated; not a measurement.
{"formula": "Fr3RbF4", "space_group": "Cmmm", "property": "effective masses", "method": {"name": "r²SCAN without spin–orbit coupling or phonons, as the bare bands' conductivity masses, averaged over each edge's carriers at 300 K", "program": "The DFT code and BoltzTraP2 26.3.1", "known_error": "In our tests against HSE06 with spin–orbit coupling, r²SCAN's mean masses were 8% off for the electrons of 12 semiconductors and 13% off for the holes of nine, which were mostly too light."}, "notes": ["A carrier's mass is the harmonic mean over directions.", "The distance to the next band is the least at one k-point, among the states within 0.1 eV of the edge.", "Spin–orbit coupling on its heavy atoms can change the masses markedly.", "Coordinates of k are in the reciprocal axes of the conventional cell.", "The remaining notes are on the crystal's structure and ground state.", "Nearly all the compounds of Fr from which the hull is built are copies of like elements' compounds, so a missing competing phase is likelier than usual.", "The gap of a halide in r²SCAN is typically 25 to 35% too narrow, by our tests.", "With spin–orbit coupling a gap in r²SCAN is usually too narrow, so it needn't be nearer the real one than the gap without."], "values": {"electron_mass_mₑ": 0.37, "electron_masses_by_direction_mₑ": {"along c": 0.36, "along b": 0.37, "along a": 0.38}, "electron_density_of_states_mass_mₑ": 0.36, "effective_density_of_conduction_states_at_300_K_per_cm3": 5.5e+18, "conduction_bottom_at": "Γ", "distance_to_the_next_conduction_band_eV": 0.85, "hole_mass_mₑ": 2.0, "hole_masses_by_direction_mₑ": {"along a": 1.4, "along c": 1.4, "along b": 10}, "hole_density_of_states_mass_mₑ": 7.5, "effective_density_of_valence_states_at_300_K_per_cm3": 5.1e+20, "valence_top_at": "zone-boundary point k = (0, 1, 0.5)", "distance_to_the_next_valence_band_eV": 0.0}, "structure": {"cell": {"a": 8.552, "b": 12.079, "c": 4.274}, "sites": [["Fr", "2a", 0, 0, 0], ["Fr", "4f", 0.25, 0.25, 0.5], ["Rb", "2b", 0.5, 0, 0], ["F", "4h", 0.2644, 0, 0.5], ["F", "4i", 0, 0.2588, 0]], "relaxed_in": "r²SCAN", "starting_structure": "a guess, made by putting other elements into another crystal's structure, with its cell estimated from like compounds, by learned potentials and a fit to DFT's volumes"}, "ground_state": {"method": "r²SCAN", "program": "dft", "energy_above_hull_meV_per_atom": 14, "magnetic_order": "none"}, "notes_on_the_results": {"notes": ["Two bands meet at the valence top, to within 5 meV."]}, "run_times": {"this_property": ["r²SCAN single point with band energies (8 atoms, 54 k-points, bands at 48 k-points): 16 s on 4 vCPUs (Intel Xeon).", "r²SCAN single point with band energies, 5 runs (8 atoms, 54 k-points): from 7 s (bands at 282 k-points) to 15 s (bands at 257 k-points) on 16 vCPUs, summing to 45 s.", "BoltzTraP2, band interpolation and Boltzmann transport (8 atoms, 7 bands, 781 irreducible k-points): 27 s on 4 vCPUs (Intel Xeon).", "Together these used 15 vCPU-minutes."]}}